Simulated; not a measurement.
{"formula": "Cs2AgAt5", "space_group": "Fmmm", "property": "orbital make-up of the electronic states", "method": {"name": "r²SCAN+rVV10, with Löwdin's projections of the states", "program": "our DFT code", "known_error": "In our tests on 61 crystals, our DFT code and VASP agreed within 0.05 eV on a centre and 1 point on a share nine times in ten, but another choice of orbitals often changes a share by 10 to 60% of itself, and typically moves a centre by 0.1 eV, or by 0.3 for an early metal's d and 0.7 for a metal's p."}, "notes": ["Our DFT code projects the states on free atoms' orbitals, made orthogonal by Löwdin's method, and our own script averages over energy, so counts and shares are approximate.", "A shell's centre is the mean energy of the middle 80% of its filled states, over all its element's atoms, and its marks are the means around their 10% and 90% points. Its count includes its share of the bonds, so a formally empty shell has one too.", "Energies are from the valence-band top, and states are counted down to −12 eV, or −17 for Cs 5p and At 6p. A shell may have gaps between its marks, so its centre is a mean and needn't be a level. Weight in a distant band can pull a mark far out, and the centre too.", "The shares of the highest filled and the lowest empty state are means over any states that are degenerate with them. Those within 0.3 eV can differ, since a flatter band nearby can outweigh that state.", "The rest of the states lies in shells that aren't named, such as most elements' outer s, or in no orbital, as between the atoms. Most metals' empty p shells aren't projected on, so their neighbours' counts and shares take in part of that weight.", "The empty d shell of Cs isn't projected on, so the other atoms' shares take in part of that weight.", "These states are calculated without spin–orbit coupling, which would split At 6p and Cs 5p, and could mix or swap the make-up of the band edges.", "The remaining notes are on the crystal's structure and ground state.", "Nearly all the compounds of At from which the hull is built are copies of like elements' compounds, so a missing competing phase is likelier than usual.", "Spin–orbit coupling, left out unless a result names it, is strong in At. In our r²SCAN tests it raised four astatides' formation energies by 0.2 eV per At atom, lowered KAtF₄'s by as much, and narrowed the astatides' gaps by up to 0.9 eV.", "The ground state's two gaps alone don't show whether spin–orbit coupling has inverted the bands.", "With spin–orbit coupling a gap in r²SCAN+rVV10 is usually too narrow, unless the bands are inverted, so it needn't be nearer the real one than the gap without."], "caution": "The crystal's structure or ground state is in some doubt; see the notes after the results.", "structure": {"cell": {"a": 9.165, "b": 12.671, "c": 13.466}, "sites": [["Cs", "8f", 0.25, 0.25, 0.25], ["Ag", "4a", 0, 0, 0], ["At", "4b", 0, 0, 0.5], ["At", "8h", 0, 0.2525, 0], ["At", "8i", 0, 0, 0.2037]], "relaxed_in": "r²SCAN+rVV10", "starting_structure": "a guess, made by putting other elements into another crystal's structure, with its cell estimated from like compounds, by learned potentials and a fit to DFT's volumes"}, "values": {"filled_shells": {"Cs 5p": {"electrons_per_atom": 6.0, "centre_eV": -8.28, "lower_mark_eV": -8.5, "upper_mark_eV": -8.2}, "Ag 4d": {"electrons_per_atom": 9.8, "centre_eV": -3.44, "lower_mark_eV": -4.2, "upper_mark_eV": -2.1}, "At 6p": {"electrons_per_atom": 5.4, "centre_eV": -1.71, "lower_mark_eV": -3.7, "upper_mark_eV": -0.6}}, "shares_within_0.3_eV_of_the_valence_band_top_percent": {"At 6p": 83, "Ag 4d": 10, "the rest": 7}, "shares_within_0.3_eV_of_the_conduction_band_bottom_percent": {"At 6p": 91, "Ag 4d": 2, "the rest": 8}, "shares_of_the_highest_filled_state_percent": {"At 6p": 79, "Ag 4d": 13, "the rest": 8}, "shares_of_the_lowest_empty_state_percent": {"At 6p": 92, "the rest": 8}}, "ground_state": {"method": "r²SCAN+rVV10", "program": "our DFT code", "energy_above_hull_meV_per_atom": 44, "magnetic_order": "none"}, "notes_on_the_results": {"notes": ["The highest energy at which Cs 5p holds most of the states is −8.13 eV, and the next band begins 3.70 eV above that.", "The remaining notes are on the crystal's structure and ground state.", "The crystal's relaxation began in space group Fmm2 with 8 atoms in the primitive cell, and ended within 0.03 Å of the higher symmetry of space group Fmmm.", "At its size, the gap in r²SCAN+rVV10 is typically 20 to 40% too narrow, by our tests, and can be under half the real one."]}, "run_times": {"this_property": ["Our DFT code, r²SCAN+rVV10 single point with density of states (8 atoms, 4×4×4 k-mesh, 9×9×9 k-mesh for the density of states): 73 s on 16 vCPUs (Intel Xeon)."]}}